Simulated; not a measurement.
{"series": "Ga in place of Al at the dislocations of Al", "what_changes": "the dislocation", "about": "These values are gathered from the members' own records, and the series may have further members that aren't given here. A pair of members is compared in the methods that have both. The methods disagree on it if two put it in opposite orders, each by more than any stated margin, and it's otherwise too close to tell if one is within that margin. Signs are counted likewise. A percentage is null where the mean size is within the margin. Agreement between methods doesn't show that they're right.", "quantities": [{"quantity": "the binding energy at the best place found, in eV (positive for attraction)", "methods_and_checks": ["Plane-wave PAW DFT, on periodic arrays of dislocations 1 to 4 nm apart. PBEsol relaxed the structures, or RPBE those of Fe, Co and Ni, and the other methods are single points. This kind of calculation narrowly missed its check against measurements. r²SCAN gave 9 of 13 bindings within a factor of 1.5 (median error 18%), while H in Al, N in Fe, O in Ta and Ag in Al were 36 to 70% too weak. Differences between like cases had 13 of 16 signs right, but a median error of 53%, where 50% was allowed. That covers only the hosts Al, Fe, Ni, Cu, Ag, Ta and W."], "members": [{"member": "1/2⟨110⟩ 60° dislocation", "PBEsol": 0.08, "r²SCAN": 0.09, "RPBE": 0.11}, {"member": "1/2⟨110⟩ edge dislocation", "PBEsol": 0.09, "r²SCAN": 0.1, "RPBE": 0.11}], "agreement": {"margin": 0.03, "all methods": {"on_each_member's_sign": {"agree": 2, "disagree": 0}, "on_each_pair's_order": {"agree": 0, "disagree": 0, "too_close_to_tell": 1}}, "r²SCAN against PBEsol": {"on_each_member's_sign": {"agree": 2, "disagree": 0}, "on_each_pair's_order": {"agree": 0, "disagree": 0, "too_close_to_tell": 1}, "mean_difference": 0.01, "mean_absolute_difference_as_percent_of_the_mean_size": 11.8, "mean_absolute_difference_in_changes_between_members_as_percent_of_their_mean_size": null}, "RPBE against PBEsol": {"on_each_member's_sign": {"agree": 2, "disagree": 0}, "on_each_pair's_order": {"agree": 0, "disagree": 0, "too_close_to_tell": 1}, "mean_difference": 0.025, "mean_absolute_difference_as_percent_of_the_mean_size": 29.4, "mean_absolute_difference_in_changes_between_members_as_percent_of_their_mean_size": null}}}]}